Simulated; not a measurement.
{"series": "Pairs of N on a site of O with a defect on a site of O in β-Ga2O3, at the charge 0", "what_changes": "the partner", "about": "These values are gathered from the members' own records, and the series may have further members that aren't given here. A pair of members is compared in the methods that have both. The methods disagree on it if two put it in opposite orders, each by more than any stated margin, and it's otherwise too close to tell if one is within that margin. Signs are counted likewise. A percentage is null where the mean size is within the margin. Agreement between methods doesn't show that they're right.", "quantities": [{"quantity": "the relaxation volume, in Å³", "methods_and_checks": ["Plane-wave PAW DFT, from supercells' stresses, with each method on its own lattice. Against measurements, and as a share of their mean size, HSE06 missed the volumes of 12 dopants in Si, Ge, GaAs and diamond by 20% on average, the pressure shifts of 16 levels in Si, Ge, GaAs and InP by 19%, and the traceless dipoles of 6 defects in Si and diamond by 26%, with every clear sign right. Most of those levels' shifts are largely the band's own. No other host was checked, and so no oxide or nitride."], "members": [{"member": "Cl on a site of O", "HSE06": 12.4, "DD-r²SCAN": 12.4, "r²SCAN": 12.6}, {"member": "F on a site of O", "HSE06": 4.4, "DD-r²SCAN": 4.2, "r²SCAN": 4.2}, {"member": "N on a site of O", "HSE06": 2.4, "DD-r²SCAN": 2.8, "r²SCAN": 2.8}], "agreement": {"margin": 0.7, "all methods": {"on_each_member's_sign": {"agree": 3, "disagree": 0}, "on_each_pair's_order": {"agree": 3, "disagree": 0}}, "DD-r²SCAN against HSE06": {"on_each_member's_sign": {"agree": 3, "disagree": 0}, "on_each_pair's_order": {"agree": 3, "disagree": 0}, "mean_difference": 0.0667, "mean_absolute_difference_as_percent_of_the_mean_size": 3.1, "mean_absolute_difference_in_changes_between_members_as_percent_of_their_mean_size": 6.0}, "r²SCAN against HSE06": {"on_each_member's_sign": {"agree": 3, "disagree": 0}, "on_each_pair's_order": {"agree": 3, "disagree": 0}, "mean_difference": 0.133, "mean_absolute_difference_as_percent_of_the_mean_size": 4.2, "mean_absolute_difference_in_changes_between_members_as_percent_of_their_mean_size": 6.0}}}]}